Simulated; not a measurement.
{"formula": "CaAuGa3", "space_group": "I4mm", "property": "plasma frequency and Fermi velocity", "method": {"name": "r²SCAN", "program": "The DFT code and BoltzTraP2 26.3.1", "known_error": "In our tests on 28 metals, its plasma frequencies missed the measured ones by 13% in the median and were mostly too high, most of all in the magnets Fe and FeSn, at 1.7 and 2.6 times the measured."}, "notes": ["BoltzTraP2 interpolated the bands from 525 irreducible k-points. The sums over the Fermi surface are at 300 K, without spin–orbit coupling. The plasma frequency is Drude's, unscreened. All electrons are taken to have one mean free path λ, which isn't calculated. Correlations that make electrons heavier are left out."], "values": {"plasma_frequency_eV": 6.04, "rms_fermi_velocity_1e5_m_per_s": 9.23, "resistivity_times_mean_free_path_1e-16_ohm_m2": 12.8, "lowest_plasma_frequency_eV": 5.83, "highest_plasma_frequency_eV": 6.14, "resistivity_times_mean_free_path_along_best_axis_1e-16_ohm_m2": 12.4, "resistivity_times_mean_free_path_along_worst_axis_1e-16_ohm_m2": 13.5}, "structure": {"cell": {"a": 4.155, "c": 11.453}, "sites": [["Ca", "2a", 0, 0, 0], ["Au", "2a", 0, 0, 0.3919], ["Ga", "2a", 0, 0, 0.6121], ["Ga", "4b", 0, 0.5, 0.2495]], "relaxed_in": "r²SCAN", "starting_structure": "a guess, made by putting other elements into another crystal's structure, and relaxing or resizing it with learned potentials"}, "ground_state": {"method": "r²SCAN", "program": "dft", "energy_above_hull_meV_per_atom": 0, "magnetic_order": "none"}, "notes_on_the_results": {"notes": ["The plasma frequency is 6.14 eV in the ab plane and 5.83 along c, with a root mean square of 6.04. On their own k-mesh, these sums have 0.32 states per eV and atom at the Fermi level.", "The resistivity times λ is 12.4 × 10⁻¹⁶ Ω m² in the ab plane and 13.5 along c, with a harmonic mean of 12.8."]}, "run_times": {"this_property": ["r²SCAN single point with band energies, 4 runs (5 atoms, 512 k-points): from 16 s (bands at 87 k-points) to 32 s (bands at 320 k-points) on 4 vCPUs (AMD EPYC), summing to 94 s.", "r²SCAN single point with band energies (5 atoms, 512 k-points, bands at 525 k-points): 19 s on 16 vCPUs (AMD EPYC).", "BoltzTraP2, band interpolation and Boltzmann transport, 3 runs (5 atoms, 3 bands): from 10 s (87 irreducible k-points) to 11 s (525 irreducible k-points) on 4 vCPUs (AMD EPYC), summing to 31 s.", "Together these used 13 vCPU-minutes."]}}